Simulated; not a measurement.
{"formula": "Ni8FeS8", "space_group": "Fm-3m", "property": "magnetic ground state among collinear orders", "method": {"name": "r²SCAN", "program": "dft", "known_error": "On metals of V to Ni other than oxides and halides in our tests, it told rightly whether a magnet has a net moment or is an antiferromagnet in 82 of 96, made strong magnets' net moments 14% too large on average, and gave moments to 13 of 22 that have no magnetic order. Its competing phases and elements may have used any of our builds. Put on one zero, their energies agreed within 0.13 meV per atom in nine of ten, but about one magnetic run in fifty ended in another state."}, "notes": ["The moments are spins alone, and a site's is that within a sphere whose radius is about 0.4 of its atom's shortest bond.", "Plain r²SCAN's moments in the antiferromagnetic metals that we tested were about right where the measured ones are large, but 1 to 2 μB too high where those are about 2 μB or less. Plain r²SCAN also gives moments, small or large, to many metals that have no magnetic order."], "caution": "Some of these results are doubtful; see the notes after them.", "values": {"magnetic_order": "antiferromagnetic", "kind_of_order_is_decided_in_this_method": true, "net_moment_μB_per_formula_unit": 0.0, "site_moments_μB": {"Ni": [0.14, -0.14], "Fe": [3.01, -3.01]}, "list_of_orders": [{"order": "the ground state's order (spins opposed in 2/3 of the Fe–Fe pairs at 7.07 Å)", "energy_meV_per_magnetic_atom": -28}, {"order": "parallel spins", "energy_meV_per_magnetic_atom": 0}]}, "structure": {"cell": {"a": 9.995}, "sites": [["Ni", "32f", 0.3734, 0.3734, 0.3734], ["Fe", "4a", 0, 0, 0], ["S", "8c", 0.25, 0.25, 0.25], ["S", "24e", 0.2423, 0, 0]], "relaxed_in": "r²SCAN", "starting_structure": "a guess, made by putting other elements into another crystal's structure, and relaxing or resizing it with learned potentials"}, "ground_state": {"method": "r²SCAN", "program": "dft", "energy_above_hull_meV_per_atom": 20}, "notes_on_the_results": {"notes": ["By their coarse meshes of k-points, the list's energies can be several meV off.", "Spins are opposed in 2/3 of the Fe–Fe pairs at 7.07 Å and in none at 10.00 Å. The spins form alternating (100) layers, 5.0 Å apart. With its spins parallel, the net moment is 1.57 μB per formula unit, which counts the spin outside the spheres too.", "This is the lowest state found from 39 collinear starts. The list's distances and energies, per Fe, are from rougher runs with fewer k-points, on one structure close to the final one. With the two compared states relaxed and with the full k-points, this state lies 27 meV per Fe below parallel spins."]}}